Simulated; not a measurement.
{"formula": "Au2B2SeS3", "space_group": "C2", "property": "surface energy and band edges", "of": {"face": "(1 1 1)", "terminations": ["half a plane of Au, with SeS at 1.85 Å beneath it as cut", "half a plane of Au, with B at 0.09 Å beneath it as cut"]}, "method": {"name": "r²SCAN on a slab", "program": "dft"}, "notes": ["The cut leaves half of one plane on each side, and a face that ends in a whole plane can have very different values.", "The cut breaks 5.4 Au–S (2.42 to 2.81 Å), 2.2 B–S (1.95 Å), 2.2 B–Se (2.12 Å) and 1.1 Au–Se (2.59 Å) bonds per nm², besides 1.1 Au–Au (2.96 Å) contacts, for the two new faces together.", "The slab's two sides differ, so its energy and stress are their means, and any pair of numbers is in the order of the terminations.", "The slab is bare and stoichiometric. A learned potential (PET-OMat) chose its cut.", "The values leave out spin–orbit coupling.", "The remaining notes are on the crystal's structure and ground state.", "The gap in r²SCAN is typically 20 to 30% too narrow, by our tests.", "With spin–orbit coupling a gap in r²SCAN is usually too narrow, so it needn't be nearer the real one than the gap without."], "caution": "Some of these results are doubtful; see the notes after them.", "structure": {"cell": {"a": 10.581, "b": 5.369, "c": 5.576, "beta": 122.32}, "sites": [["Au", "4c", 0.1214, 0, 0.8038], ["B", "4c", 0.1324, 0.5211, 0.3888], ["Se", "2a", 0, 0.7155, 0], ["S", "2b", 0, 0.3689, 0.5], ["S", "4c", 0.2295, 0.2528, 0.3184]], "relaxed_in": "r²SCAN", "starting_structure": "a guess, made by putting other elements into a known structure and scaling its cell", "slab": {"atoms": 96, "thickness_A": 17.5, "surface_cell": {"a": 7.74, "b": 11.87, "gamma": 91.7}}}, "values": {"mean_surface_energy_J_per_m2": null, "ionisation_energy_eV": null, "electron_affinity_eV": null}, "ground_state": {"method": "r²SCAN", "program": "dft", "energy_above_hull_meV_per_atom": 252, "magnetic_order": "none"}, "notes_on_the_results": {"notes": ["As cut, the slab has an electric field inside, from a polar cut or from charge that passes between its sides, and it wasn't relaxed. Another termination of this face needn't have one. Such a field tilts a slab's levels, and makes its energy depend on its thickness. So its figures are unreliable, and none is given as a value.", "The remaining notes are on the crystal's structure and ground state.", "The crystal's relaxation moved far from the starting structure.", "Started from a learned potential's guess instead, DFT relaxes the crystal into another form, with space group C2 and 16.65 Å³ per atom, which is 5 meV per atom lower, and which the energy above the hull doesn't count."], "on_the_method": {"known_error": "None applies, since it gives no value."}}, "run_times": {"this_property": ["The learned potential PET-OMat, first guess at the structure, which DFT may not use (8 atoms): 13 s on 4 vCPUs (AMD EPYC).", "The learned potential PET-OMat, screening and relaxations of candidate slabs, 5 runs (at most 128 atoms): from 91 s (1 face) to 4.8 min (14 faces) on 16 vCPUs, summing to 14 min.", "r²SCAN single point, 18 runs: from 27 s (16 atoms, 156 k-points) to 7.6 min (96 atoms, 30 k-points, cell with vacuum) on 16 vCPUs (Intel Xeon), summing to 40 min.", "r²SCAN single point, 7 runs: from 17 s (8 atoms, 112 k-points) to 49 s (24 atoms, 16 k-points, cell with vacuum) on 4 vCPUs (Intel Xeon), summing to 3.4 min.", "r²SCAN relaxation in a fixed cell, 5 runs (cell with vacuum): from 19 s (24 atoms, 9 k-points, 7 steps) to 6.2 min (96 atoms, 10 k-points, 12 steps) on 16 vCPUs (Intel Xeon), summing to 11 min.", "r²SCAN single point with band energies, 2 runs (cell with vacuum): 2.9 min (80 atoms, 8 k-points, bands at 22 k-points) and 5.0 min (96 atoms, 12 k-points, bands at 13 k-points) on 16 vCPUs (Intel Xeon).", "r²SCAN single point with band energies, 2 runs (8 atoms, bands at 1 k-point): 11 s (75 k-points) and 13 s (60 k-points) on 4 vCPUs (Intel Xeon).", "HSE06 single point with band energies (8 atoms, 75 k-points, bands at 4 k-points): 21 s on 16 vCPUs (Intel Xeon).", "Together these used 20 vCPU-hours.", "These runs were for 7 cuts of its faces together."]}}